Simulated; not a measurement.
{"reaction": "InCl3 + H → InCl2 + HCl", "what": "Abstraction in the gas: H takes Cl from In.", "about": "One reaction of two uncharged molecules in the gas. The first is a precursor for atomic layer or chemical vapour deposition, a fragment of one or the product of its earlier exchanges, and the other a co-reactant, etchant, by-product or radical that it may meet. Such reactions run where doses overlap, and are only analogues of those on a surface. The reaction was listed by rule, so the same pair may react faster in another way, and its molecules may never have been made. Each is taken as a monomer, though some, such as BH3 and many of Al's, dimerise. Formulas show which atoms are joined, and no multiple bonds.", "method": {"program": "PySCF 2.15.1, in Gaussian basis sets with density fitting. Elements beyond Kr have scalar-relativistic core potentials, and lighter ones no relativity.", "search": "The learned potential OrbMol-v2 searched each molecule's shapes, conformers and spins. It sought the path from random guesses with the bonds half made, and by drawing the free molecules together, and followed each saddle down on both sides. Isomers of one complex are taken to interconvert freely.", "structures": "The lowest few forms of each molecule and the lowest path's saddles were relaxed in ωB97X-D3(BJ), in def2-TZVP with def2-SVP on C and H. So were that path's intermediates, and the reactants' complex and the deepest one where the potential binds them by over 34 kJ/mol, in one whole spin. That functional also gave the harmonic vibrations (by finite differences), the dipoles, the Mayer bond orders and the Hirshfeld charges, whose free atoms are spherical, spin-restricted Hartree–Fock ones.", "energies": "Single points on those structures in def2-TZVPD, with no counterpoise correction. ωB97M-V is the main method, and each molecule has the spin that is lowest in it. Open shells are unrestricted, and so is a singlet saddle, pair's complex or molecule with a partly filled d shell, where ωB97X-D3(BJ) finds that lower. Those states were tested for stability only in that functional, from which the others start. The d⁰ molecules of Cr, Ru and Os were tested too, unless a doubt says otherwise, but are taken as open shells only where all four functionals prefer that by 8 kJ/mol or more, since exact exchange favours it. Other singlet molecules are restricted and untested. r²SCAN has no exact exchange, and usually puts barriers too low. Spin–orbit coupling is left out, but for the levels of free O, OH and halogen atoms, which are from separate first-order PBE0 runs in our DFT code.", "CCSD(T)": "On restricted Hartree–Fock orbitals with a frozen core, in def2-TZVPP, plus MP2's change on going to def2-QZVPP. It isn't extrapolated to a complete basis. Transition metals' outer s and p shells, and the d shells of Ga to Br and In to I, are correlated in these valence bases with no counterpoise correction, which overbinds their saddles and complexes (by up to 26 kJ/mol, or 39%, in a few tests in MP2).", "thermal_terms": "Ideal gases at 1 bar, of rigid rotors with unscaled harmonic vibrations, each in one conformer. The entropy of modes under about 100 cm⁻¹ is damped by Grimme's formula. All the methods share these terms.", "rates": "Transition-state theory from the free reactants over each saddle, with Eckart's tunnelling. That is in series with their meeting, as hard spheres 5 Å across, and with the products' parting, by detailed balance with such a meeting (or for a single product, with its falling apart at kT/h). They're forward rates, in the limit of high pressure, with any complex in a steady state. An error of 10 kJ/mol changes one eightfold at 300 °C. The shared entropies' error can be tenfold too, and isn't in the spread."}, "known_errors": ["Against measurements on small molecules, ωB97M-V missed three of our five marks. Its reaction enthalpies are off by 7 kJ/mol on average (8%) in 27 cases with no transition metal, which passed, and by 20 (24%) in 14 with one, which missed. Its 16 rates of abstraction are off threefold on average, which passed. Its 12 other rates are off twentyfold, and their changes between like cases by 106%, which missed. The worst are its only two of transition metals: Ti(NMe2)4 with NH3 is ten million times too slow, for no known reason, and Fe(CO)4 with H2, which changes spin, 20,000 times too fast. Its 20 activation energies are off by 7 kJ/mol (42%), which missed. In that order CCSD(T), which lacks that Ti case, is off by 6%, 16%, elevenfold, eightfold and 21%. Four more cases have no calculated rate. Nearly all the rates are of silanes and germanes, and none is of Mo, W, Ru, Rh or Ir, nor of an exchange between centres, a silylation, an addition to an oxo or a transfer of O.", "In 47 random cases with a rate, most of them small, a separate search from other random starts gave one over ten times higher in 1 (2%), by 300,000 times, and over ten times lower in 2.", "DFT refines only the potential's lowest saddle for a stage, unless that fails. "], "molecules": {"InCl3": {"spin": "singlet", "reacting_bonds": ["In–Cl 2.28 Å, order 1.06"], "charges_e": ["In +0.67"], "dipole_D": 0.01, "symmetry_number": 6}, "H": {"spin": "doublet", "dipole_D": 0.0, "symmetry_number": 1}, "InCl2": {"spin": "doublet", "charges_e": ["In +0.52"], "dipole_D": 2.73, "symmetry_number": 2}, "HCl": {"spin": "singlet", "reacting_bonds": ["H–Cl 1.28 Å, order 0.99"], "dipole_D": 1.26, "symmetry_number": 1}}, "reaction_enthalpy_at_298_K_kJ_mol": {"ωB97M-V": -70.9, "PW6B95-D3(BJ)": -78.3, "PBE0-D3(BJ)": -72.4, "r²SCAN-D4": -77.4, "CCSD(T)": -67.9, "range": "10.4 kJ/mol, 14% of their mean size", "signs": "agree"}, "of_which_zero_point_kJ_mol": 13.9, "reaction_entropy_at_298_K_J_mol_K": 47.8, "ωB97M-V_reaction_free_energy_at_1_bar_kJ_mol": {"100 °C": -88.9, "200 °C": -93.7, "300 °C": -98.3, "400 °C": -102.7}, "paths": [{"whole_spin": "doublet", "tries": 264, "path": "The lowest found. A lower one may exist.", "stages": [{"saddle_between": "the reactants' complex and the products' complex, by descents in DFT", "imaginary_mode_cm-1": "699i", "enthalpy_over_the_free_reactants_at_298_K_kJ_mol": {"ωB97M-V": 3.1, "PW6B95-D3(BJ)": -6.4, "PBE0-D3(BJ)": -8.2, "r²SCAN-D4": -21.0, "CCSD(T)": 4.0, "range": "25.0 kJ/mol, 293% of their mean size", "signs": "differ"}, "of_which_zero_point_kJ_mol": 9.1, "entropy_at_298_K_J_mol_K": -84.7, "parting": ["In–Cl 2.60 Å, order 0.53"], "forming": ["H–Cl 1.67 Å, order 0.43"], "other_bonds_between_the_two": ["In–H 1.88 Å, order 0.51"], "charge_on_the_first_reactants_atoms_e": -0.02, "spin_on_them": 0.81, "structure_Å": "In 0.00 0.00 0.00; Cl -2.14 -1.04 -1.03; Cl 0.18 2.25 -0.42; Cl 1.83 -1.38 -0.17; H -1.66 -0.72 0.53"}]}], "rates": {"°C": [100, 200, 300, 400], "log10_rate_constant_cm3_per_molecule_and_s": {"ωB97M-V": [-11.2, -11.0, -10.8, -10.7], "PW6B95-D3(BJ)": [-10.0, -10.0, -10.0, -10.0], "PBE0-D3(BJ)": [-9.7, -9.8, -9.9, -9.9], "r²SCAN-D4": [-8.7, -8.8, -8.9, -9.0], "CCSD(T)": [-11.3, -11.1, -10.9, -10.8], "range": [2.6, 2.3, 2.0, 1.8]}, "ωB97M-V_log10_chance_per_collision": [-2.5, -2.4, -2.3, -2.2], "ωB97M-V_limited_at_300_°C_by": "a saddle", "ωB97M-V_tunnelling_factor_at_the_highest_saddle": [1.3, 1.2, 1.1, 1.1]}, "doubts": ["Some of these results are doubtful; see the notes after them."], "notes_on_the_results": {"doubts": ["Its highest saddle lies below the free reactants in electronic energy, where transition-state theory overstates the rate. No barrier was sought on the way into the complex before it."]}, "run_times": ["search over shapes, conformers and spins, with the learned potential OrbMol-v2, 3 runs (2 to 4 atoms): 10 to 13 s each on 4 vCPUs (AMD EPYC).", "ωB97X-D3(BJ) relaxations and vibrations, and single points in four functionals, in PySCF (4 atoms): 74 s on 8 vCPUs (AMD EPYC).", "ωB97X-D3(BJ) relaxations and vibrations, and single points in four functionals, in PySCF, 3 runs (1 to 3 atoms): 3 to 104 s each on 4 vCPUs (AMD EPYC).", "search for a reaction's path, with the learned potential OrbMol-v2, 2 runs (5 atoms): 104 to 139 s each on 16 vCPUs (AMD EPYC).", "ωB97X-D3(BJ) saddle search and vibrations, and single points in four functionals, in PySCF (5 atoms): 596 s on 8 vCPUs (AMD EPYC).", "CCSD(T) in a triple-zeta basis, and MP2 in that and a quadruple-zeta one, in PySCF, 3 runs (3 to 5 atoms): 120 to 944 s each on 8 vCPUs (AMD EPYC).", "CCSD(T) in a triple-zeta basis, and MP2 in that and a quadruple-zeta one, in PySCF, 2 runs (1 to 2 atoms): 2 to 4 s each on 4 vCPUs (AMD EPYC)."]}